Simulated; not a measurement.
{"material": "amorphous Si₅₀La₄₁Mg₉ oxide", "family": "silicate, aluminate and oxynitride glasses", "design": {"Al": 0, "Mg": 9, "Sr": 0, "La": 41, "Y": 0, "Sc": 0, "Ta": 0, "Ti": 0, "nitrogen": 0}, "nominal_atomic_percent": {"Si": 18.48, "La": 15.16, "Mg": 3.33, "O": 63.03}, "method": "One small cell of this glass, which a learned potential quenched from the melt. r²SCAN in the DFT code relaxed the atoms without spin, in a cell whose volume the potential had set, and HSE06 was run on the result. A gap lies between a cell's highest filled and lowest empty levels at Γ, so tail and defect states count. The formation energy is from the elements' crystals and O₂ and N₂ molecules, with no correction. The quench is many orders of magnitude faster than any real melt's, and the glass has no hydrogen or pores, so a deposited film may be denser or lighter. This composition may crystallise or unmix when it is really melted.", "check_against_measurements": "None of these values has been checked against measurements.", "atoms_in_the_cell": {"La": 12, "Mg": 3, "O": 51, "Si": 15}, "shows_crystalline_order": false, "formation_energy_ev_per_atom": -3.288, "r2scan_gap_ev": 4.705, "hse06_gap_ev": 5.855, "relaxation": {"converged": true, "steps": 8, "energy_change_ev": -0.1, "largest_force_left_ev_per_angstrom": 0.041}, "structure_from_the_learned_potential": {"cubic_cell_side_angstrom": 10.524, "positions_angstrom": {"La": [[3.761, 3.795, 2.055], [8.034, 1.794, 2.699], [2.449, 8.802, 6.052], [0.357, 2.818, 10.297], [2.989, 4.675, 5.588], [6.171, 0.349, 6.127], [1.106, 10.26, 2.026], [8.643, 10.064, 10.093], [9.913, 6.61, 4.462], [6.499, 6.35, 1.341], [4.888, 10.086, 1.741], [9.168, 2.976, 6.084]], "Mg": [[5.74, 4.852, 7.544], [5.492, 7.06, 4.886], [8.323, 6.015, 8.731]], "O": [[6.191, 7.863, 3.239], [4.003, 3.805, 7.756], [8.754, 0.48, 5.806], [8.432, 8.75, 4.311], [3.564, 7.06, 4.642], [5.888, 1.872, 1.485], [0.634, 4.287, 6.42], [2.643, 7.08, 9.985], [4.354, 2.336, 10.026], [4.365, 8.227, 8.32], [1.32, 7.024, 3.324], [6.97, 2.205, 9.626], [3.975, 2.795, 4.498], [7.472, 9.501, 1.647], [4.995, 8.083, 0.347], [10.171, 8.768, 0.947], [3.154, 9.784, 10.122], [9.636, 6.289, 7.297], [0.808, 0.403, 10.19], [7.473, 3.987, 7.738], [3.074, 8.762, 2.561], [9.871, 3.052, 3.815], [2.249, 4.472, 0.376], [6.903, 9.355, 8.409], [1.795, 4.153, 3.599], [0.218, 9.06, 5.268], [5.744, 4.314, 0.348], [9.768, 0.203, 3.391], [9.076, 1.439, 0.759], [1.576, 1.649, 4.451], [2.423, 1.622, 8.65], [0.355, 6.264, 0.56], [8.89, 6.725, 2.29], [8.453, 7.218, 10.3], [6.519, 10.467, 3.737], [4.861, 1.303, 7.63], [5.808, 8.406, 6.245], [3.763, 6.109, 2.255], [1.67, 9.651, 7.959], [1.076, 5.245, 8.837], [1.039, 2.245, 1.932], [1.689, 6.58, 6.605], [3.761, 0.161, 5.153], [6.993, 2.785, 4.926], [6.238, 4.618, 3.057], [5.579, 5.146, 5.566], [8.789, 4.285, 9.939], [8.146, 5.085, 4.928], [3.337, 1.039, 2.651], [9.295, 2.176, 8.418], [6.452, 6.608, 8.2]], "Si": [[0.896, 2.818, 3.441], [3.773, 8.236, 9.842], [2.915, 7.21, 3.098], [0.578, 5.653, 7.342], [6.711, 4.377, 4.59], [5.986, 8.138, 7.857], [3.227, 1.385, 4.252], [3.927, 2.313, 8.429], [1.662, 5.815, 10.266], [2.006, 0.086, 9.165], [9.626, 7.233, 0.931], [7.254, 9.091, 3.215], [9.501, 9.972, 4.805], [5.816, 2.724, 0.114], [8.13, 3.165, 8.985]]}}, "structure_relaxed_by_dft": {"cubic_cell_side_angstrom": 10.524, "positions_angstrom": {"La": [[3.767, 3.792, 2.053], [8.023, 1.816, 2.706], [2.43, 8.814, 6.067], [0.337, 2.842, 10.298], [2.983, 4.696, 5.578], [6.159, 0.39, 6.101], [1.108, 10.24, 2.027], [8.661, 10.067, 10.081], [9.88, 6.654, 4.455], [6.502, 6.332, 1.327], [4.875, 10.081, 1.745], [9.191, 3.014, 6.091]], "Mg": [[5.741, 4.839, 7.554], [5.541, 7.081, 4.913], [8.322, 5.968, 8.698]], "O": [[6.213, 7.847, 3.24], [3.999, 3.786, 7.763], [8.735, 0.52, 5.736], [8.438, 8.766, 4.29], [3.617, 7.094, 4.685], [5.915, 1.876, 1.462], [0.68, 4.286, 6.444], [2.63, 7.098, 9.981], [4.342, 2.318, 10.033], [4.346, 8.239, 8.299], [1.355, 6.987, 3.437], [6.939, 2.199, 9.567], [4.0, 2.787, 4.504], [7.461, 9.465, 1.622], [4.98, 8.097, 0.338], [10.158, 8.739, 0.953], [3.133, 9.785, 10.114], [9.628, 6.258, 7.267], [0.786, 0.414, 10.207], [7.505, 4.031, 7.763], [3.056, 8.749, 2.597], [9.883, 3.046, 3.815], [2.263, 4.475, 0.362], [6.895, 9.346, 8.471], [1.818, 4.125, 3.6], [0.241, 9.119, 5.212], [5.768, 4.305, 0.305], [9.769, 0.21, 3.338], [9.038, 1.459, 0.739], [1.588, 1.631, 4.436], [2.397, 1.632, 8.657], [0.368, 6.249, 0.599], [8.867, 6.698, 2.27], [8.459, 7.16, 10.284], [6.504, 10.456, 3.706], [4.832, 1.27, 7.641], [5.847, 8.441, 6.261], [3.781, 6.1, 2.314], [1.61, 9.671, 7.971], [1.033, 5.254, 8.856], [1.058, 2.245, 1.92], [1.694, 6.601, 6.635], [3.755, 0.145, 5.145], [6.994, 2.788, 4.969], [6.256, 4.571, 3.06], [5.578, 5.148, 5.576], [8.794, 4.247, 9.972], [8.137, 5.103, 4.932], [3.362, 1.058, 2.646], [9.285, 2.179, 8.41], [6.439, 6.613, 8.201]], "Si": [[0.902, 2.803, 3.434], [3.766, 8.242, 9.824], [2.937, 7.205, 3.158], [0.584, 5.663, 7.343], [6.711, 4.374, 4.605], [5.987, 8.151, 7.871], [3.243, 1.383, 4.254], [3.912, 2.297, 8.43], [1.664, 5.824, 10.262], [1.983, 0.092, 9.17], [9.617, 7.206, 0.916], [7.257, 9.088, 3.192], [9.506, 10.01, 4.765], [5.816, 2.71, 0.087], [8.125, 3.158, 8.99]]}}, "run_times": ["a learned potential's quench at 7 K/ps in LAMMPS, 4 melts to a run, 4 runs (397 to 403 atoms): 4,002 to 4,030 s each on 4 vCPUs (AMD EPYC).", "a learned potential's quench of 6 small cells in LAMMPS (81 atoms): 322 s on 4 vCPUs (AMD EPYC).", "r²SCAN relaxation, 6 runs (78 to 81 atoms): 43 to 91 s each on 16 vCPUs (Intel Xeon).", "r²SCAN single point, 6 runs (78 to 81 atoms): 7 to 26 s each on 16 vCPUs (Intel Xeon).", "HSE06 single point, 6 runs (78 to 81 atoms): 20 to 28 s each on 16 vCPUs (Intel Xeon)."]}